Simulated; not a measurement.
{"reaction": "W((CH3)3CN)2(N(CH3)2)2 + CH3 → W(CH3C(CH2)(CH3)N)((CH3)3CN)(N(CH3)2)2 + CH4", "what": "Abstraction in the gas: CH3 takes H from C.", "abbreviations": {"(CH3)3CN": "tert-butylimido, bound by N"}, "about": "One reaction of two uncharged molecules in the gas. The first is a precursor for atomic layer or chemical vapour deposition, a fragment of one or the product of its earlier exchanges, and the other a co-reactant, etchant, by-product or radical that it may meet. Such reactions run where doses overlap, and are only analogues of those on a surface. The reaction was listed by rule, so the same pair may react faster in another way, and its molecules may never have been made. Each is taken as a monomer, though some, such as BH3 and many of Al's, dimerise. Formulas show which atoms are joined, and no multiple bonds.", "method": {"program": "PySCF 2.15.1, in Gaussian basis sets with density fitting. Elements beyond Kr have scalar-relativistic core potentials, and lighter ones no relativity.", "search": "The learned potential OrbMol-v2 searched each molecule's shapes, conformers and spins. It sought the path from random guesses with the bonds half made, and by drawing the free molecules together, and followed each saddle down on both sides. Isomers of one complex are taken to interconvert freely.", "structures": "The lowest few forms of each molecule and the lowest path's saddles were relaxed in ωB97X-D3(BJ), in def2-TZVP with def2-SVP on C and H. So were that path's intermediates, and the reactants' complex and the deepest one where the potential binds them by over 34 kJ/mol, in one whole spin. That functional also gave the harmonic vibrations (by finite differences), the dipoles, the Mayer bond orders and the Hirshfeld charges, whose free atoms are spherical, spin-restricted Hartree–Fock ones.", "energies": "Single points on those structures in def2-TZVPD, with no counterpoise correction. ωB97M-V is the main method, and each molecule has the spin that is lowest in it. Open shells are unrestricted, and so is a singlet saddle, pair's complex or molecule with a partly filled d shell, where ωB97X-D3(BJ) finds that lower. Those states were tested for stability only in that functional, from which the others start. The d⁰ molecules of Cr, Ru and Os were tested too, unless a doubt says otherwise, but are taken as open shells only where all four functionals prefer that by 8 kJ/mol or more, since exact exchange favours it. Other singlet molecules are restricted and untested. r²SCAN has no exact exchange, and usually puts barriers too low. Spin–orbit coupling is left out, but for the levels of free O, OH and halogen atoms, which are from separate first-order PBE0 runs in our DFT code.", "thermal_terms": "Ideal gases at 1 bar, of rigid rotors with unscaled harmonic vibrations, each in one conformer. The entropy of modes under about 100 cm⁻¹ is damped by Grimme's formula. All the methods share these terms.", "rates": "Transition-state theory from the free reactants over each saddle, with Eckart's tunnelling. That is in series with their meeting, as hard spheres 5 Å across, and with the products' parting, by detailed balance with such a meeting (or for a single product, with its falling apart at kT/h). They're forward rates, in the limit of high pressure, with any complex in a steady state. An error of 10 kJ/mol changes one eightfold at 300 °C. The shared entropies' error can be tenfold too, and isn't in the spread."}, "known_errors": ["Against measurements on small molecules, ωB97M-V missed three of our five marks. Its reaction enthalpies are off by 7 kJ/mol on average (8%) in 27 cases with no transition metal, which passed, and by 20 (24%) in 14 with one, which missed. Its 16 rates of abstraction are off threefold on average, which passed. Its 12 other rates are off twentyfold, and their changes between like cases by 106%, which missed. The worst are its only two of transition metals: Ti(NMe2)4 with NH3 is ten million times too slow, for no known reason, and Fe(CO)4 with H2, which changes spin, 20,000 times too fast. Its 20 activation energies are off by 7 kJ/mol (42%), which missed. In that order CCSD(T), which lacks that Ti case, is off by 6%, 16%, elevenfold, eightfold and 21%. Four more cases have no calculated rate. Nearly all the rates are of silanes and germanes, and none is of Mo, W, Ru, Rh or Ir, nor of an exchange between centres, a silylation, an addition to an oxo or a transfer of O.", "In 47 random cases with a rate, most of them small, a separate search from other random starts gave one over ten times higher in 1 (2%), by 300,000 times, and over ten times lower in 2.", "DFT refines only the potential's lowest saddle for a stage, unless that fails. "], "molecules": {"W((CH3)3CN)2(N(CH3)2)2": {"spin": "singlet", "reacting_bonds": ["C–H 1.10 Å, order 0.96"], "charges_e": ["W +0.65", "C -0.12"], "dipole_D": 0.29, "symmetry_number": 2}, "CH3": {"spin": "doublet", "dipole_D": 0.0, "symmetry_number": 6}, "W(CH3C(CH2)(CH3)N)((CH3)3CN)(N(CH3)2)2": {"spin": "doublet", "charges_e": ["W +0.65"], "dipole_D": 0.62, "symmetry_number": 1}, "CH4": {"spin": "singlet", "reacting_bonds": ["C–H 1.10 Å, order 1.00"], "dipole_D": 0.0, "symmetry_number": 12}}, "reaction_enthalpy_at_298_K_kJ_mol": {"ωB97M-V": -8.3, "PW6B95-D3(BJ)": -13.2, "PBE0-D3(BJ)": -11.4, "r²SCAN-D4": -12.1, "range": "4.9 kJ/mol, 44% of their mean size", "signs": "agree"}, "of_which_zero_point_kJ_mol": 1.0, "reaction_entropy_at_298_K_J_mol_K": 8.1, "ωB97M-V_reaction_free_energy_at_1_bar_kJ_mol": {"100 °C": -11.2, "200 °C": -12.0, "300 °C": -12.7, "400 °C": -13.3}, "paths": [{"whole_spin": "doublet", "tries": 224, "path": "The lowest found. A lower one may exist.", "stages": [{"saddle_between": "the reactants' complex and the products' complex, by descents on the potential, whose saddle is like this one", "imaginary_mode_cm-1": "1860i", "enthalpy_over_the_free_reactants_at_298_K_kJ_mol": {"ωB97M-V": 47.6, "PW6B95-D3(BJ)": 38.2, "PBE0-D3(BJ)": 34.4, "r²SCAN-D4": 34.7, "range": "13.2 kJ/mol, 34% of their mean size", "signs": "agree"}, "of_which_zero_point_kJ_mol": -2.7, "entropy_at_298_K_J_mol_K": -142.1, "parting": ["C–H 1.34 Å, order 0.51"], "forming": ["C–H 1.36 Å, order 0.55"], "charge_on_the_first_reactants_atoms_e": 0.03, "spin_on_them": 0.52, "structure_Å": "W 0.00 0.00 0.00; C -1.41 3.49 -0.45; H -2.25 2.97 -0.94; H -1.52 4.58 -0.61; H -1.46 3.29 0.63; C -0.07 2.99 -1.02; C 1.10 3.69 -0.31; H 1.07 4.77 -0.49; H 2.06 3.30 -0.69; H 1.07 3.50 0.77; C -0.01 3.24 -2.53; H 0.94 2.86 -2.94; H -0.84 2.73 -3.04; H -0.08 4.32 -2.75; N 0.03 1.57 -0.79; C -2.10 0.62 3.28; H -2.53 1.33 2.56; H -2.33 0.97 4.30; H -2.59 -0.36 3.12; C -0.58 0.49 3.06; C 0.08 1.85 3.25; H 1.37 1.72 2.91; H -0.29 2.61 2.55; H 0.09 2.21 4.29; C 0.01 -0.53 4.04; H -0.16 -0.22 5.09; H -0.47 -1.52 3.90; H 1.09 -0.64 3.88; N -0.35 0.02 1.72; C -2.23 -2.06 -0.18; H -1.98 -2.11 0.88; H -2.12 -3.07 -0.62; H -3.30 -1.78 -0.27; N -1.39 -1.10 -0.86; C -1.71 -0.96 -2.27; H -2.76 -0.65 -2.41; H -1.07 -0.21 -2.75; H -1.57 -1.92 -2.81; C 2.78 -0.32 -1.19; H 2.36 0.44 -1.85; H 3.68 0.10 -0.69; H 3.13 -1.17 -1.82; N 1.80 -0.76 -0.22; C 2.33 -1.77 0.69; H 3.20 -1.38 1.25; H 2.65 -2.67 0.14; H 1.56 -2.07 1.42; C 2.66 1.59 2.52; H 3.12 0.89 3.23; H 3.08 2.60 2.58; H 2.60 1.20 1.50"}], "lowest_complexes_found": [{"what": "the reactants' complex", "enthalpy_over_the_free_reactants_at_298_K_kJ_mol": {"ωB97M-V": -9.6, "PW6B95-D3(BJ)": -10.5, "PBE0-D3(BJ)": -10.0, "r²SCAN-D4": -8.3, "range": "2.2 kJ/mol, 23% of their mean size", "signs": "agree"}, "entropy_at_298_K_J_mol_K": -111.2, "parting": ["C–H 1.10 Å, order 0.95"], "forming": ["C–H 2.87 Å, order 0.02"], "charge_on_the_first_reactants_atoms_e": 0.0, "spin_on_them": 0.04}]}], "rates": {"°C": [100, 200, 300, 400], "log10_rate_constant_cm3_per_molecule_and_s": {"ωB97M-V": [-19.4, -18.3, -17.5, -16.9], "PW6B95-D3(BJ)": [-18.1, -17.3, -16.7, -16.1], "PBE0-D3(BJ)": [-17.7, -16.9, -16.3, -15.8], "r²SCAN-D4": [-17.7, -16.9, -16.3, -15.9], "range": [1.7, 1.4, 1.2, 1.1]}, "ωB97M-V_log10_chance_per_collision": [-10.2, -9.1, -8.4, -7.8], "ωB97M-V_limited_at_300_°C_by": "a saddle", "ωB97M-V_tunnelling_factor_at_the_highest_saddle": [14.0, 4.6, 2.7, 2.1]}, "run_times": ["search over shapes, conformers and spins, with the learned potential OrbMol-v2, 2 runs (46 to 47 atoms): 286 to 465 s each on 16 vCPUs (AMD EPYC).", "ωB97X-D3(BJ) relaxations and vibrations, and single points in four functionals, in PySCF, 2 runs (46 to 47 atoms): 10,201 to 15,348 s each on 32 vCPUs (AMD EPYC).", "search over shapes, conformers and spins, with the learned potential OrbMol-v2, 2 runs (4 to 5 atoms): 9 to 13 s each on 4 vCPUs (AMD EPYC, Intel Xeon).", "ωB97X-D3(BJ) relaxations and vibrations, and single points in four functionals, in PySCF, 2 runs (4 to 5 atoms): 15 to 17 s each on 4 vCPUs (AMD EPYC).", "search for a reaction's path, with the learned potential OrbMol-v2 (51 atoms): 3,875 s on 16 vCPUs (AMD EPYC).", "ωB97X-D3(BJ) saddle search and vibrations, and single points in four functionals, in PySCF (51 atoms): 26,228 s on 32 vCPUs (AMD EPYC).", "ωB97X-D3(BJ) relaxation of a complex, its vibrations, and single points in four functionals, in PySCF (51 atoms): 17,832 s on 32 vCPUs (AMD EPYC).", "search for a reaction's path, with the learned potential OrbMol-v2 (51 atoms): 2,951 s on 32 vCPUs (AMD EPYC)."]}